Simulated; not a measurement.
{"material": "Pbcn Mo₂C(010) on Pnnm FeSe₂(010)", "family": "metals on semiconductors and insulators", "design": {"substrate": "FeSe2", "film": "Mo2C", "fit": 1}, "method": "One abrupt interface between two stoichiometric slabs in vacuum, at 0 K, with the film strained to the substrate. Indices are on the axes of each space group's standard setting. Each crystal was relaxed beforehand in r²SCAN+rVV10 in VASP. The learned potential PET-MAD ranked its faces and endings, and with D3 chose the arrangement, and but for magnetic metals and some other magnets set the film's thinning and inner displacements and each slab's far face, which DFT holds as they are. r²SCAN+rVV10 in our DFT code (PAW, 480 eV, dipole correction) relaxed up to 6 Å on each side of the interface, and the same atoms of each slab alone, for up to three pairs of endings. The values are those of the pair with the highest work of separation less the cost of its two cuts, which is the potential's less what the bare slabs gain in DFT. Band edges are those of the unstrained bulk crystals in HSE06, plus any spin–orbit shift, lined up by the atoms' potentials in each slab's middle, and followed to the interface along any field there. The spin–orbit shifts of FeSe₂ are from r²SCAN in VASP.", "check_against_measurements": {"summary": "The barriers were compared with published measurements on 249 pairs, whatever face was measured and with a pair's two barriers related by its measured gap, and were 0.45 eV off for electrons and 0.53 for holes (root mean square), with the largest misses on wide gaps. Their differences between two substrates under one metal beat predicting none, though for electrons only narrowly without the gaps of over 5 eV, but those between two metals on one substrate didn't: they were 0.44 eV off against 0.38, though 70% of those measured at 0.2 eV or more had the right sign. The works were compared with those of 62 pairs, mostly from liquid drops on ceramics or glass and then raised by 28% (the median by which the solid metals' calculated surface energies exceed their liquids' measured surface tensions), and were 0.76 J/m² too high on average, most of all on nitrides, SiC and diamond, and their differences were worse than predicting none (1.04 against 0.54 J/m²). The dipole is unchecked. Where two metals' barriers were calculated to differ by 0.65 eV or more, the measured difference was typically a third of that, so a ranking of metals is the calculation's, and may not hold in real contacts. The 25 electron barriers that were calculated at 0.6 eV or less, with 1.5 eV or more for holes, were 0.5 eV too low on average. About a fifth of the library was added after this comparison: most of its magnets, ordered alloys and semimetals, every crystal of over 24 atoms, and those with Pr, Nd or a noble gas. Eleven electron barriers with those metals, seven of them Cr's, were then 0.77 eV off, or 0.43 without Cr on BN, which was 2.2 eV too low. Three more were stopped unfinished.", "properties": {"electron barrier": {"bar": "missed, with an error in a change of substrate of 0.63 eV, against a bar of 0.40 and 1.31 for predicting no change", "least_change_taken_as_resolved": "0.65 eV"}, "hole barrier": {"bar": "missed, with an error in a change of substrate of 0.80 eV, against a bar of 0.40 and 1.71 for predicting no change", "least_change_taken_as_resolved": "0.8 eV"}}, "failed": {"a barrier's change between two metals on one substrate": "an error of 0.44 eV, against a bar of 0.40 and 0.38 for predicting no change", "work of separation": "an error in a change of 1.04 J/m², against a bar of 0.45 and 0.54 for predicting no change"}}, "known_limit": "Against measurements of liquid metals on crystals with a gap, this method's works of separation did worse than predicting no change. They are those of ideal, clean faces, and can be many times the measured ones, above all on diamond, SiC and nitrides.", "warnings": ["Nothing tests how far the two crystals would react in time, or whether this interface could be grown. Other faces, endings or oxygen contents can give very different values."], "caution": "Some of these results are doubtful; see the notes after them.", "substrate": {"formula": "FeSe2", "space_group": "Pnnm", "lattice_lengths_A": [4.77, 5.745, 3.572], "face": "(010)", "cells_in_the_ending": 1, "outer_planes_before_relaxing": "Se, Fe at 0.8 Å, Se at 1.5 Å, Se at 2.9 Å", "on_the_relaxed_bare_face": "each element's outermost atom lies at a depth of 0.0 Å for Se and 0.9 Å for Fe", "hse06_gap_eV": 1.55, "r2scan_rvv10_gap_without_spin_orbit_coupling_eV": 0.79, "spin_orbit_coupling_included": true, "bare_ionisation_energy_eV": 5.53, "bare_electron_affinity_eV": 3.98}, "film": {"formula": "Mo2C", "space_group": "Pbcn", "lattice_lengths_A": [4.721, 6.046, 5.207], "face": "(010)", "cells_in_the_ending": 1, "outer_planes_before_relaxing": "Mo₂C, Mo₂C at 1.5 Å", "on_the_relaxed_bare_face": "each element's outermost atom lies at a depth of 0.0 Å for C and 0.2 Å for Mo", "note": "The lattice lengths are the unstrained crystal's, and the bare levels the strained film's.", "bare_work_function_eV": 4.41}, "fit": "2 cells of Mo₂C(010) on 3 of FeSe₂(010), with [100] along [100], in 51.1 Å² and 120 atoms; the film is strained by +2.9% and +1.1% in the plane and −1.9% along its normal", "values": {"electron_barrier_eV": 0.78, "hole_barrier_eV": 0.77, "work_of_separation_J_per_m2": 2.62, "shortest_distance_across_A": 2.21, "interface_dipole_eV": -0.35}, "standard_errors": {"work_of_separation_J_per_m2": 0.16, "electron_barrier_eV": 0.03, "hole_barrier_eV": 0.03, "interface_dipole_eV": 0.14, "shortest_distance_across_A": 0.04}, "definitions": {"electron_barrier_eV": "The substrate's conduction edge less the Fermi level.", "hole_barrier_eV": "The Fermi level less the substrate's valence edge.", "work_of_separation_J_per_m2": "The energy to part the interface into two relaxed slabs, with the film still strained.", "shortest_distance_across_A": "The shortest distance between an atom of the substrate and one of the film.", "interface_dipole_eV": "How far joining raises the film's levels against the substrate's, from where a common vacuum level puts them.", "standard_errors": "Rough allowances for tied endings, a field in a slab, charge in r²SCAN's bands or a semimetal's gap on the k-mesh. They aren't statistical, and leave out the method's own error."}, "search": ["the learned potential PET-MAD, with D3's dispersion, relaxed 32 placings of 2 pairs of endings, and has a work of separation of 2.39 J/m² for this one", "FeSe₂ ends, before relaxing and in one cell of its face, in Se, Fe at 0.8 Å, Se at 1.5 Å, Se at 2.9 Å", "Mo₂C ends, before relaxing and in one cell of its face, in Mo₂C, Mo₂C at 1.5 Å"], "other_endings": ["in the same DFT with Mo₂C ending in another arrangement of the same planes, which ranks 0.24 J/m² behind: electron barrier 0.85 eV, hole barrier 0.70 eV, dipole −0.64 eV and work of separation 2.30 J/m², with a bare work function of 4.19 eV for Mo₂C and C–Fe nearest across (its joined cell's furthest atom, of Se, moved 0.31 Å; less sure, for states deep in a bare slab's gap)", "another pair of endings ties with the first, in this ranking or in the potential's alone, so its values could have come first"], "bonding": "shortest distance across 2.21 Å (C–Fe, the film's atom first); contacts within 1.17 times their covalent radii and 0.7 Å of both atoms' shortest: C–Fe 2.0 per nm² at 2.21 Å, Mo–Se 11.7 per nm² at 2.39–2.79 Å, Mo–Fe 3.9 per nm² at 2.57–3.14 Å", "structure": {"cell_A": [[0.0, 4.77, 0.0], [-10.715, 0.0, 0.0], [0.0, 0.0, 48.0]], "symbols": "Se Fe Se Se Fe Se Se Fe Se Se Fe Se Se Fe Se Se Fe Se Se Fe Se Se Fe Se Se Fe Se Se Fe Se Se Fe Se Se Fe Se Se Fe Se Se Fe Se Se Fe Se Se Fe Se Se Fe Se Se Fe Se Se Fe Se Se Fe Se Se Fe Se Se Fe Se Se Fe Se Se Fe Se Mo Mo C C Mo Mo Mo Mo C C Mo Mo Mo Mo C C Mo Mo Mo Mo C C Mo Mo Mo Mo C C Mo Mo Mo Mo C C Mo Mo Mo Mo C C Mo Mo Mo Mo C C Mo Mo", "substrate_atoms": 72, "positions_from_the_learned_potential_A": [[-7.14, 3.74, 7.17], [-5.36, 2.48, 8.07], [-7.14, 1.02, 8.65], [-5.36, 3.42, 10.08], [-7.14, 4.76, 10.83], [-5.36, 1.37, 11.58], [-7.14, 3.75, 12.95], [-5.36, 2.39, 13.7], [-7.14, 1.02, 14.45], [-5.36, 3.4, 15.82], [-7.14, 0.0, 16.57], [-5.36, 1.37, 17.32], [-7.14, 3.75, 18.69], [-5.36, 2.39, 19.44], [-7.14, 1.02, 20.19], [-5.36, 3.4, 21.57], [-7.14, 0.0, 22.32], [-5.36, 1.37, 23.07], [-7.16, 3.75, 24.45], [-5.37, 2.4, 25.18], [-7.15, 1.01, 25.98], [-5.37, 3.52, 27.22], [-7.1, 4.71, 28.26], [-5.2, 1.48, 28.65], [-3.57, 3.74, 7.17], [-1.79, 2.48, 8.07], [-3.57, 1.02, 8.65], [-1.79, 3.42, 10.08], [-3.57, 4.76, 10.83], [-1.79, 1.37, 11.58], [-3.57, 3.75, 12.95], [-1.79, 2.39, 13.7], [-3.57, 1.02, 14.45], [-1.79, 3.4, 15.82], [-3.57, 0.0, 16.57], [-1.79, 1.37, 17.32], [-3.57, 3.75, 18.69], [-1.79, 2.39, 19.44], [-3.57, 1.02, 20.19], [-1.79, 3.4, 21.57], [-3.57, 0.0, 22.32], [-1.79, 1.37, 23.07], [-3.56, 3.75, 24.42], [-1.77, 2.38, 25.19], [-3.55, 1.03, 25.9], [-1.77, 3.41, 27.32], [-3.61, 4.74, 27.95], [-1.96, 1.39, 28.86], [-0.0, 3.74, 7.17], [-8.93, 2.48, 8.07], [-0.0, 1.02, 8.65], [-8.93, 3.42, 10.08], [-0.0, 4.76, 10.83], [-8.93, 1.37, 11.58], [0.0, 3.75, 12.95], [-8.93, 2.39, 13.7], [0.0, 1.02, 14.45], [-8.93, 3.4, 15.82], [0.0, 0.0, 16.57], [-8.93, 1.37, 17.32], [0.0, 3.75, 18.69], [-8.93, 2.39, 19.44], [0.0, 1.02, 20.19], [-8.93, 3.4, 21.57], [0.0, 0.0, 22.32], [-8.93, 1.37, 23.07], [-10.71, 3.75, 24.44], [-8.92, 2.39, 25.21], [-10.71, 1.01, 25.95], [-8.92, 3.41, 27.33], [-10.69, 4.72, 28.02], [-8.94, 1.2, 28.91], [-0.96, 3.05, 40.62], [-2.81, 0.19, 40.62], [-4.57, 4.01, 40.83], [-1.89, 1.62, 39.37], [-3.63, 2.83, 39.29], [-5.51, 0.42, 39.29], [-2.82, 0.41, 37.86], [-0.96, 2.83, 37.86], [-4.57, 1.62, 37.83], [-1.89, 4.01, 36.35], [-5.5, 0.45, 36.35], [-3.63, 2.8, 36.35], [-0.94, 2.81, 34.92], [-2.84, 0.44, 34.91], [-4.58, 4.0, 34.9], [-1.9, 1.64, 33.48], [-3.68, 2.84, 33.36], [-5.53, 0.39, 33.38], [-2.82, 0.38, 32.08], [-0.97, 2.87, 32.07], [-4.58, 1.59, 31.87], [-1.91, 3.99, 30.61], [-5.41, 0.11, 30.58], [-3.57, 2.88, 30.49], [-6.32, 3.05, 40.62], [-8.17, 0.19, 40.62], [-9.92, 4.01, 40.83], [-7.25, 1.62, 39.37], [-8.99, 2.83, 39.29], [-0.15, 0.42, 39.29], [-8.18, 0.41, 37.86], [-6.32, 2.83, 37.86], [-9.93, 1.62, 37.83], [-7.25, 4.01, 36.35], [-0.14, 0.45, 36.35], [-8.99, 2.8, 36.35], [-6.33, 2.81, 34.87], [-8.16, 0.44, 34.87], [-9.91, 4.01, 34.9], [-7.26, 1.62, 33.4], [-8.97, 2.88, 33.35], [-0.13, 0.43, 33.4], [-8.16, 0.45, 31.92], [-6.35, 2.79, 31.91], [-9.93, 1.66, 31.9], [-7.22, 3.97, 30.28], [-0.22, 0.35, 30.55], [-9.07, 3.07, 30.56]], "relaxed_positions_A": [[-7.14, 3.74, 7.17], [-5.36, 2.48, 8.07], [-7.14, 1.02, 8.65], [-5.36, 3.42, 10.08], [-7.14, 4.76, 10.83], [-5.36, 1.37, 11.58], [-7.14, 3.75, 12.95], [-5.36, 2.39, 13.7], [-7.14, 1.02, 14.45], [-5.36, 3.4, 15.82], [-7.14, 0.0, 16.57], [-5.36, 1.37, 17.32], [-7.14, 3.75, 18.69], [-5.36, 2.39, 19.44], [-7.14, 1.02, 20.19], [-5.36, 3.4, 21.57], [-7.14, 0.0, 22.32], [-5.36, 1.37, 23.07], [-7.16, 3.75, 24.44], [-5.37, 2.4, 25.18], [-7.15, 1.02, 25.98], [-5.38, 3.5, 27.23], [-7.13, 4.71, 28.21], [-5.18, 1.5, 28.67], [-3.57, 3.74, 7.17], [-1.79, 2.48, 8.07], [-3.57, 1.02, 8.65], [-1.79, 3.42, 10.08], [-3.57, 4.76, 10.83], [-1.79, 1.37, 11.58], [-3.57, 3.75, 12.95], [-1.79, 2.39, 13.7], [-3.57, 1.02, 14.45], [-1.79, 3.4, 15.82], [-3.57, 0.0, 16.57], [-1.79, 1.37, 17.32], [-3.57, 3.75, 18.69], [-1.79, 2.39, 19.44], [-3.57, 1.02, 20.19], [-1.79, 3.4, 21.57], [-3.57, 0.0, 22.32], [-1.79, 1.37, 23.07], [-3.57, 3.75, 24.42], [-1.78, 2.38, 25.19], [-3.56, 1.02, 25.9], [-1.78, 3.4, 27.33], [-3.6, 4.74, 27.97], [-1.94, 1.37, 28.87], [-0.0, 3.74, 7.17], [-8.93, 2.48, 8.07], [-0.0, 1.02, 8.65], [-8.93, 3.42, 10.08], [-0.0, 4.76, 10.83], [-8.93, 1.37, 11.58], [0.0, 3.75, 12.95], [-8.93, 2.39, 13.7], [0.0, 1.02, 14.45], [-8.93, 3.4, 15.82], [0.0, 0.0, 16.57], [-8.93, 1.37, 17.32], [0.0, 3.75, 18.69], [-8.93, 2.39, 19.44], [0.0, 1.02, 20.19], [-8.93, 3.4, 21.57], [0.0, 0.0, 22.32], [-8.93, 1.37, 23.07], [-10.71, 3.75, 24.44], [-8.93, 2.39, 25.21], [-10.72, 1.02, 25.94], [-8.93, 3.4, 27.33], [-10.7, 4.72, 28.02], [-8.94, 1.23, 28.87], [-0.95, 3.04, 40.69], [-2.8, 0.18, 40.69], [-4.56, 4.0, 40.9], [-1.88, 1.61, 39.44], [-3.62, 2.82, 39.36], [-5.5, 0.41, 39.36], [-2.81, 0.4, 37.93], [-0.95, 2.82, 37.93], [-4.56, 1.61, 37.9], [-1.88, 4.0, 36.42], [-5.49, 0.44, 36.42], [-3.62, 2.79, 36.42], [-0.94, 2.8, 34.96], [-2.81, 0.43, 34.96], [-4.56, 3.99, 34.96], [-1.87, 1.62, 33.51], [-3.65, 2.83, 33.41], [-5.5, 0.39, 33.44], [-2.81, 0.38, 32.08], [-0.94, 2.84, 32.07], [-4.56, 1.59, 31.91], [-1.89, 3.98, 30.59], [-5.4, 0.12, 30.61], [-3.56, 2.86, 30.49], [-6.31, 3.04, 40.69], [-8.16, 0.18, 40.69], [-9.91, 4.0, 40.9], [-7.24, 1.61, 39.44], [-8.98, 2.82, 39.36], [-0.14, 0.41, 39.36], [-8.17, 0.4, 37.93], [-6.31, 2.82, 37.93], [-9.92, 1.61, 37.9], [-7.24, 4.0, 36.42], [-0.13, 0.44, 36.42], [-8.98, 2.79, 36.42], [-6.32, 2.8, 34.94], [-8.15, 0.43, 34.93], [-9.9, 4.0, 34.96], [-7.24, 1.61, 33.46], [-8.95, 2.86, 33.41], [-0.1, 0.41, 33.44], [-8.15, 0.45, 31.96], [-6.32, 2.78, 31.96], [-9.9, 1.65, 31.92], [-7.19, 3.98, 30.3], [-0.2, 0.31, 30.56], [-9.04, 3.07, 30.59]], "largest_force_eV_per_A": 0.022}, "notes_on_the_results": {"warnings": ["The slab of FeSe₂ carries a field, by which its levels are put 0.15 eV lower at the interface than in its middle. The values are less sure for that.", "Alone, the slab of FeSe₂ has states deep in its gap, as a face that isn't fully reconstructed does. Its bare levels, the dipole and the work may therefore be far from a real surface's, and so may the line-up where the crystals hardly bond.", "The comparison with measurements had no search of the whole zone, and took every spin–orbit shift from r²SCAN, so it doesn't test how the edges of FeSe₂ are found here."]}, "run_times": ["structure search with the learned potential PET-MAD and D3 (120 atoms): 205 s on 16 vCPUs (AMD EPYC).", "r²SCAN+rVV10 potentials and edges of a bulk crystal in our DFT code (6 atoms): 6 s on 16 vCPUs (AMD EPYC).", "HSE06 band edges of a bulk crystal in our DFT code (6 atoms): 12 s on 16 vCPUs (AMD EPYC).", "r²SCAN+rVV10 relaxation of a slab in our DFT code, 5 runs (48 to 120 atoms): 67 to 911 s each on 16 vCPUs (AMD EPYC, Intel Xeon).", "r²SCAN+rVV10 single point of a slab in our DFT code, 5 runs (48 to 120 atoms): 47 to 735 s each on 16 vCPUs (AMD EPYC, Intel Xeon).", "HSE06 band edges of FeSe₂, at listed points and over the zone, in our DFT code (6 atoms): 11 s on 16 vCPUs (AMD EPYC)."]}